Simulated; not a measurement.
{"formula": "Hg3ZrO2F6", "space_group": "P-3m1", "property": "effective masses", "method": {"name": "r²SCAN+rVV10 without spin–orbit coupling or phonons, as the bare bands' conductivity masses, averaged over each edge's carriers at 300 K", "program": "The DFT code and BoltzTraP2 26.3.1", "known_error": "In our tests against HSE06 with spin–orbit coupling, r²SCAN's mean masses were 8% off for the electrons of 12 semiconductors and 13% off for the holes of nine, which were mostly too light."}, "notes": ["A carrier's mass is the harmonic mean over directions.", "The distance to the next band is the least at one k-point, among the states within 0.1 eV of the edge.", "Spin–orbit coupling on its heavy atoms can change the masses markedly.", "The remaining notes are on the crystal's structure and ground state.", "The gap of a halide in r²SCAN+rVV10 is typically 25 to 35% too narrow, by our tests."], "structure": {"cell": {"a": 6.84, "c": 5.285}, "sites": [["Hg", "3e", 0.5, 0, 0], ["Zr", "1b", 0, 0, 0.5], ["O", "2d", "1/3", "2/3", 0.1095], ["F", "6i", 0.139, 0.861, 0.7193]], "relaxed_in": "r²SCAN+rVV10", "starting_structure": "a guess, made by putting other elements into another crystal's structure, and relaxing or resizing it with learned potentials"}, "values": {"electron_mass_mₑ": 0.68, "electron_masses_by_direction_mₑ": {"in the ab plane": 0.56, "along c": 1.2}, "electron_density_of_states_mass_mₑ": 0.7, "effective_density_of_conduction_states_at_300_K_per_cm3": 1.5e+19, "conduction_bottom_at": "Γ", "distance_to_the_next_conduction_band_eV": 3.12, "hole_mass_mₑ": 2.5, "hole_masses_by_direction_mₑ": {"in the ab plane": 1.8, "along c": 12}, "hole_density_of_states_mass_mₑ": 2.8, "effective_density_of_valence_states_at_300_K_per_cm3": 1.2e+20, "valence_top_at": "A", "distance_to_the_next_valence_band_eV": 0.29}, "ground_state": {"method": "r²SCAN+rVV10", "program": "dft", "energy_above_hull_meV_per_atom": 1, "magnetic_order": "none"}, "notes_on_the_results": {"notes": ["The remaining notes are on the crystal's structure and ground state.", "The crystal's relaxation began in space group C2/m with 12 atoms in the primitive cell, and ended within 0.03 Å of the higher symmetry of space group P-3m1."]}, "run_times": {"this_property": ["r²SCAN+rVV10 single point with band energies, 5 runs (12 atoms, 48 k-points): from 6 s (bands at 72 k-points) to 11 s (bands at 320 k-points) on 16 vCPUs (AMD EPYC), summing to 45 s.", "BoltzTraP2, band interpolation and Boltzmann transport (12 atoms, 4 bands, 552 irreducible k-points): 5 s on 4 vCPUs (Intel Xeon).", "Together these used 12 vCPU-minutes."]}}